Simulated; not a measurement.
{"series": "Selective deposition: Ru(chd)(CO)₃ [tricarbonyl(1,3-cyclohexadiene)ruthenium] on a layer of BuSH [butanethiol] on each surface", "what_changes": "the surface", "about": "These values are gathered from the members' own records, and the series may have further members that aren't given here. A pair of members is compared in the methods that have both. The methods disagree on it if two put it in opposite orders, each by more than any stated margin, and it's otherwise too close to tell if one is within that margin. Signs are counted likewise. A percentage is null where the mean size is within the margin. Agreement between methods doesn't show that they're right.", "quantities": [{"quantity": "the whole precursor's adsorption energy on the full layer, in eV", "methods_and_checks": ["Plane-wave PAW DFT on slabs in the DFT code. Learned potentials proposed the structures, r²SCAN+rVV10 converged them, and any other method is a single point on those. Energies have no zero-point terms. Each member has the fastest of its searched reactions, by transition-state theory at 250 °C and 10 Pa, so the sort can change along the series. A product can fall back until its by-product leaves, or until a further step uses it up, which is assumed to take a second. An H atom that splits off an arriving molecule on a metal is assumed not to return. The layer is one packing in a small periodic cell, on an ideal slab, and a missing molecule repeats in every cell. A real layer has a range of gaps, and boundaries and dirt, and can spread aside to make room. A co-reactant can also change it, as by hydrolysing a silane's remaining ligands. So these numbers don't say whether a real film grows. No barrier in a layer has been checked against a measurement. Forty cases on layers were searched again, from another seed and with twice the effort. In r²SCAN+rVV10, 76 bound states moved by 0.06 eV on average (5% of the binding), and three were lower by 0.2 to 0.9 eV. 126 reactions' tops moved by 0.15 eV (13% of their mean distance from the gas's level): 12 were lower by 0.2 to 1.3 eV, and 14 higher by 0.2 to 1.0. So the fastest rate at 250 °C moved over a hundredfold on 17 of 75 faces. Both searches share their potentials and their rules for sites, and can miss the same path. These are calculated steps on ideal slabs, and no forecast of whether or where a film grows, even where the methods agree. A rule that we built on such steps called 22 of 50 published cases of selective deposition rightly (44%), where always saying “no selectivity” gets 25."], "members": [{"member": "bare Ru(0001)", "r²SCAN+rVV10": -0.47, "rev-vdW-DF2": -0.39, "optB88-vdW": -0.61}, {"member": "bare TiN(100)", "r²SCAN+rVV10": -0.42, "rev-vdW-DF2": -0.36, "optB88-vdW": -0.54}]}, {"quantity": "the energy of the fastest reaction's top on the full layer, from the reactants, in eV", "methods_and_checks": ["Plane-wave PAW DFT on slabs in the DFT code. Learned potentials proposed the structures, r²SCAN+rVV10 converged them, and any other method is a single point on those. Energies have no zero-point terms. Each member has the fastest of its searched reactions, by transition-state theory at 250 °C and 10 Pa, so the sort can change along the series. A product can fall back until its by-product leaves, or until a further step uses it up, which is assumed to take a second. An H atom that splits off an arriving molecule on a metal is assumed not to return. The layer is one packing in a small periodic cell, on an ideal slab, and a missing molecule repeats in every cell. A real layer has a range of gaps, and boundaries and dirt, and can spread aside to make room. A co-reactant can also change it, as by hydrolysing a silane's remaining ligands. So these numbers don't say whether a real film grows. No barrier in a layer has been checked against a measurement. Forty cases on layers were searched again, from another seed and with twice the effort. In r²SCAN+rVV10, 76 bound states moved by 0.06 eV on average (5% of the binding), and three were lower by 0.2 to 0.9 eV. 126 reactions' tops moved by 0.15 eV (13% of their mean distance from the gas's level): 12 were lower by 0.2 to 1.3 eV, and 14 higher by 0.2 to 1.0. So the fastest rate at 250 °C moved over a hundredfold on 17 of 75 faces. Both searches share their potentials and their rules for sites, and can miss the same path. These are calculated steps on ideal slabs, and no forecast of whether or where a film grows, even where the methods agree. A rule that we built on such steps called 22 of 50 published cases of selective deposition rightly (44%), where always saying “no selectivity” gets 25."], "members": [{"member": "bare Ru(0001)", "note": "Ru(chd)(CO)₃ → Ru(chd)(CO)₂* + CO*. Its top is a constrained structure, and no saddle. Somewhere on its path inhibitors have moved across the face, with no barrier calculated for that.", "r²SCAN+rVV10": 2.88, "rev-vdW-DF2": 3.45, "optB88-vdW": 3.04}, {"member": "bare TiN(100)", "note": "Ru(chd)(CO)₃ → C₉H₇O₃Ru* + H*, by C–H scission, on the face's metal atoms. Its top is a constrained structure, and no saddle. Somewhere on its path inhibitors have moved across the face, with no barrier calculated for that.", "r²SCAN+rVV10": 5.1, "rev-vdW-DF2": 5.32, "optB88-vdW": 5.05}]}, {"quantity": "the whole precursor's adsorption energy on the layer with one molecule missing, in eV", "methods_and_checks": ["Plane-wave PAW DFT on slabs in the DFT code. Learned potentials proposed the structures, r²SCAN+rVV10 converged them, and any other method is a single point on those. Energies have no zero-point terms. Each member has the fastest of its searched reactions, by transition-state theory at 250 °C and 10 Pa, so the sort can change along the series. A product can fall back until its by-product leaves, or until a further step uses it up, which is assumed to take a second. An H atom that splits off an arriving molecule on a metal is assumed not to return. The layer is one packing in a small periodic cell, on an ideal slab, and a missing molecule repeats in every cell. A real layer has a range of gaps, and boundaries and dirt, and can spread aside to make room. A co-reactant can also change it, as by hydrolysing a silane's remaining ligands. So these numbers don't say whether a real film grows. No barrier in a layer has been checked against a measurement. Forty cases on layers were searched again, from another seed and with twice the effort. In r²SCAN+rVV10, 76 bound states moved by 0.06 eV on average (5% of the binding), and three were lower by 0.2 to 0.9 eV. 126 reactions' tops moved by 0.15 eV (13% of their mean distance from the gas's level): 12 were lower by 0.2 to 1.3 eV, and 14 higher by 0.2 to 1.0. So the fastest rate at 250 °C moved over a hundredfold on 17 of 75 faces. Both searches share their potentials and their rules for sites, and can miss the same path. These are calculated steps on ideal slabs, and no forecast of whether or where a film grows, even where the methods agree. A rule that we built on such steps called 22 of 50 published cases of selective deposition rightly (44%), where always saying “no selectivity” gets 25."], "members": [{"member": "bare Ru(0001)", "r²SCAN+rVV10": -0.49, "rev-vdW-DF2": -0.4, "optB88-vdW": -0.66}, {"member": "bare TiN(100)", "r²SCAN+rVV10": -0.49, "rev-vdW-DF2": -0.44, "optB88-vdW": -0.71}]}, {"quantity": "the energy of the fastest reaction's top on the layer with one molecule missing, from the reactants, in eV", "methods_and_checks": ["Plane-wave PAW DFT on slabs in the DFT code. Learned potentials proposed the structures, r²SCAN+rVV10 converged them, and any other method is a single point on those. Energies have no zero-point terms. Each member has the fastest of its searched reactions, by transition-state theory at 250 °C and 10 Pa, so the sort can change along the series. A product can fall back until its by-product leaves, or until a further step uses it up, which is assumed to take a second. An H atom that splits off an arriving molecule on a metal is assumed not to return. The layer is one packing in a small periodic cell, on an ideal slab, and a missing molecule repeats in every cell. A real layer has a range of gaps, and boundaries and dirt, and can spread aside to make room. A co-reactant can also change it, as by hydrolysing a silane's remaining ligands. So these numbers don't say whether a real film grows. No barrier in a layer has been checked against a measurement. Forty cases on layers were searched again, from another seed and with twice the effort. In r²SCAN+rVV10, 76 bound states moved by 0.06 eV on average (5% of the binding), and three were lower by 0.2 to 0.9 eV. 126 reactions' tops moved by 0.15 eV (13% of their mean distance from the gas's level): 12 were lower by 0.2 to 1.3 eV, and 14 higher by 0.2 to 1.0. So the fastest rate at 250 °C moved over a hundredfold on 17 of 75 faces. Both searches share their potentials and their rules for sites, and can miss the same path. These are calculated steps on ideal slabs, and no forecast of whether or where a film grows, even where the methods agree. A rule that we built on such steps called 22 of 50 published cases of selective deposition rightly (44%), where always saying “no selectivity” gets 25."], "members": [{"member": "bare Ru(0001)", "note": "Ru(chd)(CO)₃ → C₉H₇O₃Ru* + H*, by C–H scission. Its product has a RuC₉H₇O₃ with no bond to the face or the layer. Whether that would stay wasn't calculated.", "r²SCAN+rVV10": 0.81, "rev-vdW-DF2": 1.07, "optB88-vdW": 0.69}, {"member": "bare TiN(100)", "note": "Ru(chd)(CO)₃ → Ru(chd)(CO)₂* + CO*. Its top is a constrained structure, and no saddle. Somewhere on its path inhibitors have moved across the face, with no barrier calculated for that.", "r²SCAN+rVV10": 1.89, "rev-vdW-DF2": 2.3, "optB88-vdW": 1.9}]}]}